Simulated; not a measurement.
{"material": "amorphous Y₄₅Si₃₇Mg₁₈ oxide", "family": "silicate, aluminate and oxynitride glasses", "design": {"Al": 0, "Mg": 18, "Sr": 0, "La": 0, "Y": 45, "Sc": 0, "Ta": 0, "Ti": 0, "nitrogen": 0}, "nominal_atomic_percent": {"Y": 17.34, "Si": 14.26, "Mg": 6.94, "O": 61.46}, "method": "One small cell of this glass, which a learned potential quenched from the melt. r²SCAN in the DFT code relaxed the atoms without spin, in a cell whose volume the potential had set, and HSE06 was run on the result. A gap lies between a cell's highest filled and lowest empty levels at Γ, so tail and defect states count. The formation energy is from the elements' crystals and O₂ and N₂ molecules, with no correction. The quench is many orders of magnitude faster than any real melt's, and the glass has no hydrogen or pores, so a deposited film may be denser or lighter. This composition may crystallise or unmix when it is really melted.", "check_against_measurements": "None of these values has been checked against measurements.", "atoms_in_the_cell": {"Mg": 6, "O": 49, "Si": 11, "Y": 14}, "shows_crystalline_order": false, "formation_energy_ev_per_atom": -3.332, "r2scan_gap_ev": 4.099, "hse06_gap_ev": 5.163, "relaxation": {"converged": true, "steps": 7, "energy_change_ev": -0.109, "largest_force_left_ev_per_angstrom": 0.015}, "structure_from_the_learned_potential": {"cubic_cell_side_angstrom": 10.147, "positions_angstrom": {"Mg": [[7.673, 3.91, 9.052], [2.867, 6.339, 0.156], [3.18, 5.122, 4.429], [4.985, 7.643, 2.164], [8.832, 3.262, 5.494], [1.311, 0.737, 0.486]], "O": [[8.856, 0.558, 8.199], [7.756, 9.088, 4.13], [1.391, 9.957, 8.908], [1.648, 1.326, 6.129], [7.526, 3.84, 3.799], [0.923, 6.412, 9.735], [5.568, 4.164, 9.33], [8.381, 8.324, 10.116], [1.207, 5.661, 4.265], [2.377, 4.317, 2.582], [4.977, 0.173, 8.785], [2.924, 7.447, 1.834], [2.726, 3.276, 7.614], [9.586, 0.657, 3.528], [9.245, 0.887, 0.74], [8.01, 1.352, 5.504], [5.159, 4.568, 4.543], [5.581, 4.371, 2.002], [3.492, 5.999, 6.268], [8.439, 6.367, 5.79], [7.547, 4.001, 6.947], [5.155, 6.484, 0.479], [4.691, 8.119, 4.134], [7.155, 1.925, 9.498], [0.199, 7.769, 2.516], [6.81, 1.405, 2.334], [0.427, 3.729, 6.579], [1.258, 7.349, 6.94], [7.538, 5.057, 0.542], [9.841, 4.782, 2.083], [0.164, 3.19, 3.959], [5.787, 9.186, 1.095], [6.601, 6.473, 3.264], [1.833, 9.876, 2.033], [3.414, 8.743, 6.386], [3.059, 1.791, 10.144], [3.812, 2.284, 2.278], [2.07, 8.518, 4.149], [9.641, 9.296, 5.873], [3.571, 7.295, 8.572], [2.625, 4.299, 0.113], [3.759, 0.428, 4.4], [2.779, 3.259, 4.96], [6.332, 6.234, 7.306], [6.631, 8.923, 7.08], [8.848, 5.677, 8.391], [1.201, 2.356, 1.645], [5.201, 2.212, 6.393], [9.479, 2.998, 9.372]], "Si": [[1.83, 2.945, 6.251], [8.769, 0.067, 4.833], [1.739, 8.342, 2.47], [7.854, 5.622, 7.117], [3.537, 9.033, 4.763], [5.903, 5.039, 0.526], [2.671, 3.084, 1.251], [6.329, 4.888, 3.409], [2.887, 7.278, 7.092], [0.854, 4.498, 3.181], [8.768, 1.525, 9.465]], "Y": [[6.53, 7.645, 5.328], [9.285, 6.471, 0.73], [5.16, 2.207, 4.115], [3.018, 0.879, 7.997], [7.876, 9.561, 1.864], [0.1, 7.367, 4.926], [0.894, 4.479, 8.699], [5.707, 8.189, 9.021], [5.219, 1.213, 0.669], [6.687, 0.911, 7.361], [1.715, 1.363, 3.692], [8.83, 2.645, 2.321], [9.952, 8.757, 8.213], [4.881, 4.291, 7.108]]}}, "structure_relaxed_by_dft": {"cubic_cell_side_angstrom": 10.147, "positions_angstrom": {"Mg": [[7.681, 3.929, 9.052], [2.874, 6.358, 0.163], [3.154, 5.092, 4.419], [4.978, 7.634, 2.166], [8.858, 3.24, 5.514], [1.287, 0.716, 0.516]], "O": [[8.852, 0.596, 8.204], [7.756, 9.092, 4.117], [1.374, 9.925, 8.953], [1.647, 1.314, 6.164], [7.476, 3.817, 3.752], [0.937, 6.427, 9.71], [5.577, 4.195, 9.283], [8.367, 8.325, 10.077], [1.191, 5.645, 4.285], [2.355, 4.273, 2.611], [4.996, 0.178, 8.789], [2.92, 7.431, 1.859], [2.717, 3.257, 7.643], [9.607, 0.654, 3.544], [9.233, 0.869, 0.734], [7.975, 1.343, 5.484], [5.138, 4.556, 4.503], [5.559, 4.357, 1.958], [3.483, 6.005, 6.251], [8.458, 6.365, 5.77], [7.571, 3.992, 6.936], [5.143, 6.488, 0.47], [4.705, 8.127, 4.122], [7.149, 1.944, 9.521], [0.213, 7.786, 2.505], [6.8, 1.384, 2.334], [0.424, 3.706, 6.605], [1.281, 7.388, 6.927], [7.522, 5.076, 0.529], [9.852, 4.787, 2.076], [0.146, 3.197, 3.968], [5.794, 9.169, 1.09], [6.57, 6.465, 3.231], [1.874, 9.884, 2.048], [3.471, 8.749, 6.386], [3.031, 1.776, 10.142], [3.809, 2.272, 2.274], [2.08, 8.526, 4.168], [9.607, 9.304, 5.889], [3.575, 7.305, 8.56], [2.611, 4.309, 0.15], [3.78, 0.436, 4.407], [2.765, 3.259, 5.007], [6.347, 6.23, 7.258], [6.636, 8.943, 7.076], [8.835, 5.687, 8.388], [1.175, 2.337, 1.643], [5.233, 2.228, 6.371], [9.476, 3.01, 9.43]], "Si": [[1.822, 2.923, 6.285], [8.763, 0.071, 4.829], [1.752, 8.352, 2.489], [7.87, 5.612, 7.093], [3.551, 9.038, 4.767], [5.893, 5.048, 0.497], [2.649, 3.069, 1.26], [6.298, 4.882, 3.366], [2.91, 7.298, 7.077], [0.84, 4.505, 3.19], [8.753, 1.541, 9.483]], "Y": [[6.529, 7.644, 5.337], [9.297, 6.482, 0.7], [5.234, 2.19, 4.107], [3.003, 0.873, 8.045], [7.875, 9.567, 1.86], [0.13, 7.382, 4.943], [0.916, 4.456, 8.716], [5.738, 8.197, 9.032], [5.191, 1.19, 0.681], [6.693, 0.923, 7.374], [1.751, 1.386, 3.702], [8.863, 2.664, 2.294], [9.929, 8.778, 8.206], [4.872, 4.286, 7.083]]}}, "run_times": ["a learned potential's quench at 7 K/ps in LAMMPS, 4 melts to a run, 4 runs (397 to 402 atoms): 3,926 to 4,153 s each on 4 vCPUs (AMD EPYC).", "a learned potential's quench of 6 small cells in LAMMPS (80 atoms): 222 s on 4 vCPUs (Intel Xeon).", "r²SCAN relaxation, 6 runs (80 to 81 atoms): 33 to 63 s each on 16 vCPUs (AMD EPYC, Intel Xeon).", "r²SCAN single point, 6 runs (80 to 81 atoms): 6 to 14 s each on 16 vCPUs (AMD EPYC, Intel Xeon).", "HSE06 single point, 6 runs (80 to 81 atoms): 14 to 32 s each on 16 vCPUs (AMD EPYC, Intel Xeon)."]}